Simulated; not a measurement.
{"material": "amorphous Ge₂₅Te₄₉.₅Se₂₅.₅", "family": "chalcogenide glasses", "design": {"Ge": 25, "As": 0, "Sb": 0, "Si": 0, "Ga": 0, "chalcogens": {"Te": 66, "Se": 34}}, "nominal_atomic_percent": {"Ge": 25, "Te": 49.5, "Se": 25.5}, "method": "One small cell of this glass, which a learned potential quenched from the melt. r²SCAN-D3 in the DFT code relaxed the atoms without spin, in a cell whose volume the potential had set, and HSE06 was run on the result. A gap lies between a cell's highest filled and lowest empty levels at Γ. The gap without tail states leaves about four orbitals per hundred atoms out of each band. The formation energy is from the elements' crystals, with no correction. The quench is many orders of magnitude faster than any real melt's, and the glass has no hydrogen or pores, so a deposited film may be denser or lighter. This composition may crystallise or unmix when it is really melted. In tests r²SCAN-D3 lowered the potential's resting cells by 20 to 75 meV/atom, so the potential's structures are approximate.", "check_against_measurements": "None of these values has been checked against measurements.", "atoms_in_the_cell": {"Ge": 20, "Se": 20, "Te": 39}, "shows_crystalline_order": false, "formation_energy_ev_per_atom": -0.023, "r2scan_gap_ev": 0.854, "r2scan_gap_without_tail_states_ev": 1.178, "hse06_gap_ev": 1.229, "hse06_gap_without_tail_states_ev": 1.603, "relaxation": {"converged": true, "steps": 29, "energy_change_ev": -3.588, "largest_force_left_ev_per_angstrom": 0.031}, "structure_from_the_learned_potential": {"cubic_cell_side_angstrom": 13.956, "positions_angstrom": {"Ge": [[9.702, 13.44, 4.033], [4.008, 7.508, 3.521], [5.406, 10.134, 6.826], [11.099, 13.248, 0.684], [6.249, 0.773, 3.08], [10.278, 9.78, 12.034], [4.353, 7.506, 12.891], [7.177, 8.67, 9.871], [2.135, 1.668, 8.871], [0.482, 2.474, 5.035], [10.24, 11.077, 1.427], [4.014, 11.176, 3.248], [4.518, 13.87, 6.001], [3.271, 0.232, 0.742], [6.91, 5.423, 12.059], [10.015, 13.587, 10.98], [2.498, 4.349, 12.061], [0.768, 5.872, 4.682], [4.615, 2.435, 0.558], [1.536, 3.649, 1.748]], "Se": [[8.712, 10.212, 13.752], [7.485, 8.97, 7.548], [10.803, 13.125, 6.121], [0.315, 5.635, 2.347], [10.53, 11.363, 10.27], [12.176, 3.219, 4.844], [0.899, 1.609, 2.833], [8.82, 11.366, 3.313], [11.154, 0.695, 2.612], [6.876, 2.157, 1.267], [1.063, 2.993, 13.433], [5.289, 12.786, 1.826], [4.439, 1.635, 4.348], [1.599, 0.308, 10.821], [8.041, 1.066, 4.672], [5.563, 9.473, 3.913], [3.819, 4.231, 1.959], [2.158, 6.576, 12.947], [2.153, 4.124, 5.503], [9.449, 0.221, 13.2]], "Te": [[13.664, 10.963, 7.68], [7.745, 0.202, 9.798], [12.725, 8.339, 7.786], [8.23, 2.909, 9.708], [3.205, 7.976, 7.633], [10.396, 6.883, 2.37], [11.827, 5.947, 13.322], [10.643, 2.753, 8.399], [4.61, 1.324, 8.234], [12.406, 11.37, 5.235], [4.982, 3.308, 12.0], [11.54, 3.407, 0.469], [1.778, 8.33, 5.08], [13.624, 13.419, 0.059], [9.389, 4.296, 2.009], [1.725, 4.17, 9.514], [2.67, 12.132, 5.288], [5.19, 6.935, 10.356], [6.674, 12.449, 6.045], [6.215, 6.551, 0.442], [0.562, 0.708, 6.982], [8.823, 5.298, 5.904], [3.755, 13.65, 12.087], [6.796, 4.726, 4.112], [12.546, 5.467, 6.082], [12.021, 1.119, 10.132], [2.329, 9.999, 1.585], [6.599, 10.902, 11.108], [12.399, 5.234, 10.719], [12.372, 9.68, 1.971], [9.26, 7.761, 4.757], [2.337, 9.8, 9.731], [12.757, 9.195, 13.109], [9.363, 7.61, 10.826], [4.576, 11.531, 9.243], [4.135, 10.06, 13.453], [13.909, 7.561, 10.145], [4.964, 6.135, 5.675], [0.125, 11.539, 12.083]]}}, "structure_relaxed_by_dft": {"cubic_cell_side_angstrom": 13.956, "positions_angstrom": {"Ge": [[9.644, 12.999, 3.911], [4.009, 7.522, 3.236], [4.9, 10.051, 6.652], [11.157, 13.042, 0.594], [6.27, 0.543, 3.022], [10.291, 9.738, 11.609], [4.426, 7.742, 12.943], [6.965, 8.851, 9.779], [2.187, 1.755, 9.018], [0.453, 2.491, 5.235], [10.384, 10.811, 1.202], [3.934, 11.17, 3.149], [4.597, 13.792, 5.987], [3.196, 0.323, 0.628], [7.494, 5.567, 13.23], [10.044, 13.749, 11.008], [2.784, 4.394, 12.383], [0.842, 5.842, 4.865], [4.717, 2.378, 0.689], [1.805, 3.639, 2.025]], "Se": [[8.966, 9.763, 13.562], [6.981, 8.86, 7.446], [10.302, 12.418, 6.109], [0.65, 5.665, 2.488], [9.935, 11.526, 10.064], [12.252, 3.365, 4.699], [1.031, 1.608, 3.067], [8.585, 11.279, 2.715], [11.406, 0.126, 2.736], [6.971, 1.82, 1.214], [1.411, 2.909, 13.708], [5.228, 12.693, 1.709], [4.662, 1.599, 4.362], [1.78, 0.315, 10.908], [8.101, 0.725, 4.508], [5.485, 9.504, 3.809], [4.095, 4.154, 2.211], [2.315, 6.595, 13.147], [2.158, 4.056, 5.778], [9.399, 0.068, 13.275]], "Te": [[13.789, 10.896, 7.803], [7.988, 0.702, 9.689], [12.321, 8.501, 7.665], [8.949, 3.237, 9.262], [3.099, 7.466, 7.914], [10.494, 7.284, 2.316], [12.432, 6.075, 13.655], [11.368, 2.359, 8.264], [4.589, 1.36, 8.135], [12.78, 12.047, 5.509], [5.328, 3.688, 12.447], [11.061, 3.756, 0.246], [1.963, 8.171, 5.355], [13.607, 13.237, 13.813], [8.797, 4.677, 1.506], [2.159, 4.292, 9.848], [2.58, 12.296, 5.124], [5.231, 6.976, 10.543], [6.55, 12.179, 6.416], [6.205, 7.283, 0.835], [0.446, 0.744, 7.262], [9.007, 5.702, 6.128], [4.073, 0.005, 12.015], [6.907, 4.316, 4.973], [12.348, 5.725, 5.725], [12.183, 1.286, 10.67], [2.114, 10.151, 1.555], [6.038, 11.071, 10.888], [11.951, 5.458, 10.934], [12.256, 9.462, 2.354], [9.047, 7.979, 4.619], [2.056, 9.272, 9.762], [12.796, 9.323, 12.176], [9.232, 7.7, 10.38], [3.928, 11.296, 9.145], [3.736, 10.287, 13.237], [13.767, 6.649, 9.266], [4.949, 6.144, 5.438], [13.508, 11.819, 11.418]]}}, "run_times": ["a learned potential's quench at 0.5 K/ps in LAMMPS, 4 melts to a run, 4 runs (400 atoms): 5,536 to 6,316 s each on 4 vCPUs (AMD EPYC).", "a learned potential's quench of 6 small cells in LAMMPS (79 atoms): 238 s on 4 vCPUs (AMD EPYC).", "r²SCAN-D3 relaxation, 6 runs (79 to 81 atoms): 260 to 714 s each on 16 vCPUs (AMD EPYC, Intel Xeon).", "r²SCAN-D3 single point, 6 runs (79 to 81 atoms): 12 to 42 s each on 16 vCPUs (AMD EPYC, Intel Xeon).", "HSE06 single point, 6 runs (79 to 81 atoms): 35 to 123 s each on 16 vCPUs (AMD EPYC, Intel Xeon)."]}